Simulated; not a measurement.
{"formula": "Fr2O2", "space_group": "Immm", "property": "relaxed structure and formation energy", "method": {"name": "r²SCAN+rVV10", "program": "dft", "known_error": "On compounds with a large volume per atom in our tests, it missed measured formation enthalpies by 0.06 eV per atom and volumes by 1.7% on average."}, "notes": ["A learned potential took the relaxation's first steps, and DFT finished it. No distortion of lower symmetry was looked for, except any that an order of spins or orbitals brings, so the crystal may be unstable against one.", "The values with spin–orbit coupling rest on a further run, with no atom moved. All the others leave it out.", "The hull is built from a list of measured and predicted phases of these elements, in the same method. Most of those were relaxed by a learned potential and then loosely by DFT, which in a few left the potential's cell as it was.", "The formation energy is relative to bcc Fr (a calculated form, as the solid has never been made) and O₂ molecules.", "Nearly all the compounds of Fr from which the hull is built are copies of like elements' compounds, so a missing competing phase is likelier than usual.", "Francium has no stable isotope, so this crystal is radioactive.", "The gap in r²SCAN+rVV10 is typically 20 to 30% too narrow, by our tests."], "values": {"formation_energy_eV_per_atom": -1.128, "energy_above_hull_meV_per_atom": 0, "band_gap_eV": 1.52, "gap_is_direct": true, "least_direct_gap_eV": 1.52, "density_g_per_cm3": 7.22, "volume_Å3_per_atom": 27.47, "magnetic_order": "none", "formation_energy_with_spin_orbit_eV_per_atom": -1.136, "band_gap_with_spin_orbit_eV": 1.54, "least_direct_gap_with_spin_orbit_eV": 1.54, "dimensions_of_bonding": 3, "is_polar": false, "nearest_neighbours_Å": {"O–O": 1.5, "Fr–O": 2.98}, "neighbours": {"Fr": "6 O (4 at 2.98 and 2 at 3.21 Å)", "O": "1 O at 1.50 Å and 6 Fr (4 at 2.98 and 2 at 3.21 Å)"}, "shortest_distances_of_other_pairs_Å": {"Fr–Fr": 3.83}, "lowest_mixture_of_other_formulas": [{"formula": "Fr4(O2)3", "space_group": "I-42d", "share_of_atoms": 0.625, "formation_energy_eV_per_atom": -1.032, "structure_is_by_analogy": true}, {"formula": "Fr2O", "space_group": "R-3m", "share_of_atoms": 0.375, "formation_energy_eV_per_atom": -1.147, "structure_is_by_analogy": true}], "energy_above_that_mixture_meV_per_atom": -53}, "structure": {"cell": {"a": 4.308, "b": 6.609, "c": 7.72}, "sites": [["Fr", "4i", 0, 0, 0.2516], ["O", "4g", 0, 0.3864, 0]], "relaxed_in": "r²SCAN+rVV10", "before_relaxation": {"source": "a guess, made by putting other elements into another crystal's structure, with its cell estimated from like compounds, by learned potentials and a fit to DFT's volumes", "space_group": "Immm", "cell": {"a": 4.458, "b": 6.617, "c": 7.696}, "sites": [["Fr", "4i", 0, 0, 0.255], ["O", "4g", 0, 0.383, 0]]}}, "notes_on_the_results": {"notes": ["Another structure of this formula, one built by analogy with a form of KO, in space group Cmce, lies 19 meV per atom above the crystal.", "The relaxed crystal is itself among the listed phases, one built by analogy with a form of CsO.", "No moments survive from a start with parallel spins.", "The band gap is direct, at Γ."]}, "run_times": {"relaxation_and_ground_state": ["The learned potential PET-MAD, first guess at the structure, which DFT may not use (4 atoms): 10 s on 4 vCPUs (AMD EPYC).", "r²SCAN+rVV10 single point, 3 runs (4 atoms): from 7 s (72 k-points) to 18 s (75 k-points, spin-polarised) on 4 vCPUs (Intel Xeon), summing to 37 s.", "r²SCAN+rVV10 relaxation (4 atoms, 75 k-points, 6 steps): 36 s on 4 vCPUs (Intel Xeon).", "r²SCAN+rVV10 single point with band energies, 3 runs (4 atoms, 96 k-points): from 7 s (bands at 4 k-points) to 12 s (bands at 7 k-points) on 4 vCPUs (Intel Xeon), summing to 30 s.", "r²SCAN+rVV10+SOC single point with band energies (4 atoms, 72 k-points, bands at 11 k-points): 27 s on 4 vCPUs (Intel Xeon).", "Together these used 9.3 vCPU-minutes."]}}